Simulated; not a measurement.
{"formula": "K4InO3", "space_group": "P-1", "property": "effective masses", "method": {"name": "r²SCAN without spin–orbit coupling or phonons, as the bare bands' conductivity masses, averaged over each edge's carriers at 300 K", "program": "The DFT code and BoltzTraP2 26.3.1", "known_error": "We have no test on bands as narrow as its holes', whose masses depend strongly on the functional, and whose real carriers often hop as small polarons, while in our tests the electrons' masses of 12 semiconductors were 8% off HSE06's."}, "notes": ["A carrier's mass is the harmonic mean over directions.", "The distance to the next band is the least at one k-point, among the states within 0.1 eV of the edge.", "Coordinates of k are in the reciprocal axes of the conventional cell.", "The remaining notes are on the crystal's structure and ground state.", "The gap of an oxide of Zn, Cd, In or tetravalent Sn in r²SCAN is often half the real one."], "structure": {"cell": {"a": 6.759, "b": 6.973, "c": 8.93, "alpha": 69.06, "beta": 82.29, "gamma": 60.71}, "sites": [["K", "2i", 0.0947, 0.4087, 0.1934], ["K", "2i", 0.2507, 0.9935, 0.0082], ["K", "2i", 0.2888, 0.1235, 0.6199], ["K", "2i", 0.2871, 0.7363, 0.4134], ["In", "2i", 0.3909, 0.5787, 0.8372], ["O", "2i", 0.0677, 0.8781, 0.7925], ["O", "2i", 0.3518, 0.3149, 0.8039], ["O", "2i", 0.4259, 0.3293, 0.3597]], "relaxed_in": "r²SCAN", "starting_structure": "a guess, made by putting other elements into another crystal's structure, and relaxing or resizing it with learned potentials"}, "values": {"electron_mass_mₑ": 0.77, "electron_masses_by_direction_mₑ": {"at 24° from [1−11]": 0.6, "at 22° from b": 0.71, "at 16° from [11−1]": 1.2}, "electron_density_of_states_mass_mₑ": 0.77, "effective_density_of_conduction_states_at_300_K_per_cm3": 1.7e+19, "conduction_bottom_at": "zone-boundary point k = (0, 0, 0.5)", "distance_to_the_next_conduction_band_eV": 1.21, "hole_mass_mₑ": 5.3, "hole_masses_by_direction_mₑ": {"at 21° from [101]": 2.5, "at 26° from the normal to the bc plane": 10, "at 16° from the normal to the ac plane": 12}, "hole_density_of_states_mass_mₑ": 7.0, "effective_density_of_valence_states_at_300_K_per_cm3": 4.7e+20, "valence_top_at": "zone-boundary point k = (0.5, 0.5, 0.5)", "distance_to_the_next_valence_band_eV": 0.85}, "ground_state": {"method": "r²SCAN", "program": "dft", "energy_above_hull_meV_per_atom": 5, "magnetic_order": "none"}, "run_times": {"this_property": ["r²SCAN single point with band energies, 5 runs (16 atoms, 32 k-points): from 16 s (bands at 263 k-points) to 25 s (bands at 320 k-points) on 16 vCPUs (Intel Xeon), summing to 1.8 min.", "BoltzTraP2, band interpolation and Boltzmann transport (16 atoms, 2 bands, 602 irreducible k-points): 9 s on 4 vCPUs (AMD EPYC).", "Together these used 29 vCPU-minutes."]}}